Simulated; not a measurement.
{"formula": "V5Ru2", "space_group": "C2/m", "property": "Bader charges", "method": {"name": "r²SCAN, with Bader's analysis of the density", "program": "our DFT code", "known_error": "In our tests on over 100 crystals, our DFT code's and VASP's mean charges of an element differed by 0.01 e in the median, and by about 0.3 e at most, in perchlorates, where our DFT code's match a calculation with all the electrons."}, "notes": ["Sites are numbered by element in the order of the structure's list, and are given only where an element's atoms differ by 0.05 e or more.", "A Bader charge is not an oxidation state: in a salt it's usually smaller, and in an alloy it also counts how the atoms share the space.", "Our own script averages the atoms' charges, and gives any maximum of the density on a bond between two like atoms of a non-metal or metalloid to those atoms.", "Electrons between the atoms, as in an electride, count as an atom's unless the density has a maximum there."], "values": {"mean_charges_e": {"V": 0.57, "Ru": -1.42}, "charges_of_unlike_sites_e": {"V1": 0.64, "V2": 0.63, "V3": 0.47}, "mean_basin_volumes_Å3": {"V": 11.0, "Ru": 18.5}}, "structure": {"cell": {"a": 9.469, "b": 2.963, "c": 6.638, "beta": 98.16}, "sites": [["V", "2a", 0, 0, 0], ["V", "4i", 0.1446, 0, 0.4261], ["V", "4i", 0.2852, 0, 0.8582], ["Ru", "4i", 0.4288, 0, 0.286]], "relaxed_in": "r²SCAN", "starting_structure": "a guess, made by putting other elements into another crystal's structure, and relaxing or resizing it with learned potentials"}, "ground_state": {"method": "r²SCAN", "program": "our DFT code", "energy_above_hull_meV_per_atom": 0, "magnetic_order": "none"}, "run_times": {"this_property": ["Our DFT code, r²SCAN single point with Bader charges (7 atoms, 960 k-points): 37 s on 4 vCPUs (AMD EPYC)."]}}